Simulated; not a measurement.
{"film": "amorphous In–Ga–Zn oxide (In:Ga:Zn = 5:1:3)", "defect": "an added N₂ molecule", "method": "Plane-wave PAW DFT in our DFT code, at the one k-point (¼, ¼, ¼) and at the film's own fixed lattice. r²SCAN found the structures, with the middle of a smooth cutoff at 330 eV in the searches and then at 540 eV. HSE06, DD-PBE0 and HISS are single points at those structures, at 510 eV. DD-PBE0 has 1/ε∞ = 0.255 of exact exchange, by the film's calculated ε∞, and HISS is a double range-separated hybrid. An even number of electrons was relaxed without spin, and then tested for a lower magnetic state in r²SCAN, but not in the hybrids. \"HSE06, relaxed\" is no single point, but has each structure converged again in HSE06. At each charge DFT relaxed starting structures about the site. Where a first round of those gave a form of the wanted sort, with an even number of electrons, a learned potential proposed more. The lowest form of that sort was taken, which needn't be the lowest in the cell. Where hops were searched, it then settled, step by step, into any lower minimum that it reaches with its charge kept, either over less than 0.2 eV or, if that minimum is no hop away, by a way no higher than its lowest hop. The film wasn't annealed about it. Only whole, neutral N₂ was searched. The first starts lay within about 3.5 Å of the chosen O, and were followed wherever they relaxed to. No dispersion correction was added, which would lower a molecule's energy in the film. Its turning and rattling are treated as harmonic vibrations, which is crude in a wide void. A formation energy counts from the free molecule at rest. A site that has no such form, as one that traps nothing, has no value. Two sites that lead to one form count once. Each quantity is over the sites that have it in all the methods shown, if there are at least four, and a method that lacks over a fifth of its sites isn't shown. Any groups are by the metals about the defect's anion, or for a level or a filling about the O that was taken out.", "film's_making": "The film is modelled by 6 cubic, periodic and stoichiometric cells of 168 atoms, with no surface and no hydrogen of their own. A learned potential cooled each from a melt, at 10 K/ps from 1,900 to 700 K, at no pressure. 2 more of this film's cells were dropped for beginning to crystallise. r²SCAN relaxed the cells to zero pressure, though a cube keeps a shear stress of about 1 GPa, and aged them: it put a vacancy (neutral, and +2) or a proton at each O, or a hydride beside each metal atom, relaxed, undid that and relaxed again, and kept any form that was over 0.04 eV lower with no O–O or metal–metal bond. A wider search can still find lower ones. A sputtered or ALD film isn't made so, and its structure may differ.", "known_errors": {"levels": "At 30 sites of ten such defects in three compositions, r²SCAN's search was repeated with up to twice the starts and other random shakes. Of their 55 forms, 51 kept their energy within 0.05 eV. The other four differed by 0.3 to 0.5 eV (20 to 35% of r²SCAN's mean gap), two each way, so a search can miss a lower form. In cells four times as large, relaxed again in r²SCAN at the lower cutoff and with no new search, 55 formation energies moved by 0.13 eV, and 39 levels by 0.12 (root mean squares; both about 9% of that gap). Those of charged added O, of two holes and of two trapped electrons moved by up to 0.5. At the same structures, 16 r²SCAN levels differed in VASP by 0.04 eV, and 47 formation energies by 0.08 (root mean squares; 3 and 6% of that gap)."}, "lab_check": {"levels": "No energy or level of this defect in an amorphous film was compared with a measurement, so those and their trends with composition are unchecked."}, "density_g/cm³": 6.31, "sites": "6 in 6 cells, each an O that was chosen beside its cell's widest void", "of_which_had_their_hops_searched,_and_so_could_settle_lower": 6, "mean_gap_eV": {"r²SCAN": 1.08, "HSE06": 2.14, "DD-PBE0": 2.88, "HISS": 3.05, "HSE06, relaxed": 2.19}, "the formation energy at charge 0, in eV": {"sites": 5, "mean": {"r²SCAN": 1.15, "HSE06": 1.56, "DD-PBE0": 1.54, "HISS": 1.43, "HSE06, relaxed": 1.56}, "standard_deviation": {"r²SCAN": 0.52, "HSE06": 0.56, "DD-PBE0": 0.55, "HISS": 0.57, "HSE06, relaxed": 0.56}, "least": {"r²SCAN": 0.52, "HSE06": 0.9, "DD-PBE0": 0.88, "HISS": 0.76, "HSE06, relaxed": 0.88}, "most": {"r²SCAN": 1.74, "HSE06": 2.16, "DD-PBE0": 2.14, "HISS": 2.04, "HSE06, relaxed": 2.16}}}